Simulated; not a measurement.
{"property": "how strain changes a point defect's energies", "host": "silicon", "formula": "Si", "defect": "N on a site of Si paired with an interstitial H", "symbol": "N_Si–H_i", "method": "Plane-wave PAW DFT, in a supercell of 256 sites with one k-point away from Γ, Gaussian smearing of 0.01 eV and no symmetry, at 0 K and without vibrations, dispersion or spin–orbit coupling. Each charge starts from its own lowest site, structure and spin, which a search of many sites, rebonded shapes and random moves had found in r²SCAN and HSE06, without strain and with an older build. HSE06 relaxed the atoms to 0.005 eV/Å without strain, and to 0.01 at each strain of the series. DD-r²SCAN and r²SCAN each moved the atoms again, without strain. Each method has its own lattice and elastic constants, and its cutoff's middle is 510 eV in HSE06, 570 eV in DD-r²SCAN and 570 eV in r²SCAN. DD-r²SCAN is a dielectric-dependent global hybrid on r²SCAN, whose 8.5% of exact exchange is the inverse of r²SCAN's optical permittivity. G₀W₀ gives only the slope of the host's gap, on r²SCAN's orbitals and lattice and among 6×6×6 k-points, and warned that its gap or screening isn't converged. Each relaxed cell was searched for lower electronic states. A strained one starts from the unstrained structure and magnetic order, so another form may come lower under strain. Dipoles come from the stress less the perfect supercell's, averaged over the defect's own symmetry.", "known_error": "Against measurements, and as a share of their mean size, HSE06 missed the volumes of 12 dopants in Si, Ge, GaAs and diamond by 20% on average, the pressure shifts of 16 levels in Si, Ge, GaAs and InP by 19%, and the traceless dipoles of 6 defects in Si and diamond by 26%, with every clear sign right. Most of those levels' shifts are largely the band's own. No other host was checked, and so no oxide or nitride.", "definitions": "Strain and stress are positive in tension. The conventional cell's a lies along x and its b in the plane of x and y, and tensors are listed as xx, yy, zz, yz, xz and xy. The elastic dipole is minus the formation energy's slope in the strain, with the atoms' chemical potentials fixed. The relaxation volume is that energy's slope in the pressure, where 1 Å³ is 6.24 meV/GPa. It's the crystal's change of volume at a fixed number of sites. An atom's listed neighbours are only its nearest, and may leave out bonds that are over about a tenth longer. Under biaxial strain the crystal is a film on the named plane with a free face, and under uniaxial stress a bar along the named direction with free sides, both by linear elasticity. Slopes are for the printed orientation under each equivalent plane or direction. The series takes at each sign the one that lowers the energy most, as if the defect could turn.", "notes": ["In HSE06's lowest form at the charge 0, the H that has 1 Si at 1.47 Å also has 1 N at 2.00 Å, at the bond's other end."], "host_crystal": {"space_group": "Fd-3m", "a_b_c_Å": {"HSE06": [5.439, 5.439, 5.439], "DD-r²SCAN": [5.438, 5.438, 5.438], "r²SCAN": [5.444, 5.444, 5.444]}, "volume_per_atom_Å3": {"HSE06": 20.11, "DD-r²SCAN": 20.1, "r²SCAN": 20.17}, "bulk_modulus_GPa": {"HSE06": 98, "DD-r²SCAN": 99, "r²SCAN": 97}, "elastic_constants_in_HSE06_GPa": {"C11": 169, "C12": 63, "C44": 81}, "band_gap_eV": {"HSE06": 1.14, "DD-r²SCAN": 1.13, "r²SCAN": 0.77}, "gap_under_pressure_meV_per_GPa": {"HSE06": -17.8, "DD-r²SCAN": -17.0, "r²SCAN": -17.7, "G₀W₀": -15.4}}, "states": [{"charge": 0, "net_spin_μB": 0, "structure_in_HSE06": {"point_group_within_0.04_Å": "3m", "in_words": "One H lies between the sites, with 1 Si at 1.47 Å. One N has 3 Si at 1.83 Å and 1 H at 2.00 Å, and lies 0.79 Å from a site of Si, which in the perfect crystal has 4 neighbours at a mean 2.35 Å. The host's other largest moves are Si by 0.41 Å, Si by 0.41 Å, Si by 0.41 Å and Si by 0.32 Å.", "nearest_atoms_Å": ["N -0.58 0.58 0.58", "H 0.58 -0.58 -0.58", "Si 1.43 -1.43 -1.43", "Si 0.86 1.38 1.38", "Si -1.38 1.38 -0.86", "Si -1.38 -0.86 1.38"]}, "Bader_charges_and_volumes_in_HSE06": "H -0.66 e and 9.2 Å³; N -2.27 e and 17.0 Å³", "elastic_dipole_eV": {"HSE06": [-8.5, -8.5, -8.5, 8.0, -8.0, -8.0], "DD-r²SCAN": [-8.4, -8.4, -8.4, 8.1, -8.1, -8.1], "r²SCAN": [-8.2, -8.2, -8.2, 7.9, -7.9, -7.9]}, "relaxation_volume_Å3": {"HSE06": -13.9, "DD-r²SCAN": -13.7, "r²SCAN": -13.6}, "slopes_of_the_formation_energy": {"meV_per_%_of_biaxial_strain": {"(0 0 1), (0 1 0), (1 0 0)": {"HSE06": 107, "DD-r²SCAN": 107, "r²SCAN": 104}}, "meV_per_%_of_strain_under_uniaxial_stress": {"[1 1 0], [1 0 1], [0 1 -1]": {"HSE06": 135, "DD-r²SCAN": 136, "r²SCAN": 133}, "[1 -1 0], [1 0 -1], [0 1 1]": {"HSE06": -36, "DD-r²SCAN": -36, "r²SCAN": -35}}}}], "agreement_of_the_methods": "Each of the defect's volumes and slopes has 3 methods. Of the 4 that aren't close to zero, they agree on every sign, and their range is a median 2% of the largest size.", "series_in_HSE06": {"hydrostatic_pressure": {"volume_change_%": [-1.5, 0.0, 1.5], "pressure_GPa": [1.52, 0.0, -1.42], "band_gap_eV": [1.109, 1.136, 1.162], "charge_0": {"change_in_formation_energy_meV": [-131, 0, 124], "mean_distance_from_H_to_its_1_nearest_Si_Å": [1.469, 1.471, 1.472], "mean_distance_from_N_to_its_3_nearest_Si_Å": [1.823, 1.83, 1.837]}}, "biaxial_strain_on_(0 0 1)_unless_another_is_named": {"strain_%": [-2.0, -1.0, 0.0, 1.0, 2.0], "stress_GPa": [-3.92, -1.9, 0.0, 1.8, 3.49], "volume_change_per_unit_strain": 1.26, "band_gap_eV": [0.89, 1.015, 1.136, 0.965, 0.8], "charge_0": {"change_in_formation_energy_meV": [-251, -116, 0, 98, 182], "mean_distance_from_H_to_its_1_nearest_Si_Å": [1.468, 1.469, 1.471, 1.472, 1.474], "mean_distance_from_N_to_its_3_nearest_Si_Å": [1.817, 1.824, 1.83, 1.836, 1.842]}}, "uniaxial_stress_along_[1 1 0]_unless_another_is_named": {"strain_%": [-1.0, 0.0, 1.0], "stress_GPa": [-1.76, 0.0, 1.7], "volume_change_per_unit_strain": 0.59, "band_gap_eV": [1.027, 1.136, 1.048], "charge_0": {"direction": ["[1 1 0]", null, "[1 -1 0]"], "change_in_formation_energy_meV": [-137, 0, -40], "mean_distance_from_H_to_its_1_nearest_Si_Å": [1.471, 1.471, 1.472], "mean_distance_from_N_to_its_3_nearest_Si_Å": [1.826, 1.83, 1.831]}}}, "run_times": ["HSE06 relaxation and search for lower states of the perfect supercell, in the DFT code (256 atoms): 48 s on one H200.", "HSE06 relaxation and search for lower states, in the DFT code (257 atoms): 50 s on one H200.", "HSE06 relaxations and searches for lower states under strain of the perfect supercell, in the DFT code, 4 runs (256 atoms): 83 to 147 s each on one H200.", "HSE06 relaxations and searches for lower states under strain, in the DFT code (257 atoms): 361 s on one H200.", "DD-r²SCAN relaxation and search for lower states of the perfect supercell, in the DFT code (256 atoms): 62 s on one H200.", "DD-r²SCAN relaxation and search for lower states, in the DFT code (257 atoms): 67 s on one H200.", "r²SCAN relaxation and search for lower states of the perfect supercell, in the DFT code (256 atoms): 229 s on 16 vCPUs (AMD EPYC).", "r²SCAN relaxation and search for lower states, in the DFT code (257 atoms): 225 s on 16 vCPUs (AMD EPYC)."]}